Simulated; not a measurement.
{"material": "Fd-3m YPt₂(110) on Cmcm InBr(010)", "family": "metals on semiconductors and insulators", "design": {"substrate": "InBr", "film": "YPt2", "fit": 1}, "method": "One abrupt interface between two stoichiometric slabs in vacuum, at 0 K, with the film strained to the substrate. Indices are on the axes of each space group's standard setting. Each crystal was relaxed beforehand in r²SCAN+rVV10 in VASP. The learned potential PET-MAD ranked its faces and endings, and with D3 chose the arrangement, and but for magnetic metals and some other magnets set the film's thinning and inner displacements and each slab's far face, which DFT holds as they are. r²SCAN+rVV10 in our DFT code (PAW, 480 eV, dipole correction) relaxed up to 6 Å on each side of the interface, and the same atoms of each slab alone, for up to three pairs of endings. The values are those of the pair with the highest work of separation less the cost of its two cuts, which is the potential's less what the bare slabs gain in DFT. Band edges are those of the unstrained bulk crystals in HSE06, plus any spin–orbit shift from r²SCAN in VASP, lined up by the atoms' potentials in each slab's middle, and followed to the interface along any field there.", "check_against_measurements": {"summary": "The barriers were compared with published measurements on 249 pairs, whatever face was measured and with a pair's two barriers related by its measured gap, and were 0.45 eV off for electrons and 0.53 for holes (root mean square), with the largest misses on wide gaps. Their differences between two substrates under one metal beat predicting none, though for electrons only narrowly without the gaps of over 5 eV, but those between two metals on one substrate didn't: they were 0.44 eV off against 0.38, though 70% of those measured at 0.2 eV or more had the right sign. The works were compared with those of 62 pairs, mostly from liquid drops on ceramics or glass and then raised by 28% (the median by which the solid metals' calculated surface energies exceed their liquids' measured surface tensions), and were 0.76 J/m² too high on average, most of all on nitrides, SiC and diamond, and their differences were worse than predicting none (1.04 against 0.54 J/m²). The dipole is unchecked. Where two metals' barriers were calculated to differ by 0.65 eV or more, the measured difference was typically a third of that, so a ranking of metals is the calculation's, and may not hold in real contacts. The 25 electron barriers that were calculated at 0.6 eV or less, with 1.5 eV or more for holes, were 0.5 eV too low on average. About a fifth of the library was added after this comparison: most of its magnets, ordered alloys and semimetals, every crystal of over 24 atoms, and those with Pr, Nd or a noble gas. Eleven electron barriers with those metals, seven of them Cr's, were then 0.77 eV off, or 0.43 without Cr on BN, which was 2.2 eV too low. Three more were stopped unfinished.", "properties": {"electron barrier": {"bar": "missed, with an error in a change of substrate of 0.63 eV, against a bar of 0.40 and 1.31 for predicting no change", "least_change_taken_as_resolved": "0.65 eV"}, "hole barrier": {"bar": "missed, with an error in a change of substrate of 0.80 eV, against a bar of 0.40 and 1.71 for predicting no change", "least_change_taken_as_resolved": "0.8 eV"}}, "failed": {"a barrier's change between two metals on one substrate": "an error of 0.44 eV, against a bar of 0.40 and 0.38 for predicting no change", "work of separation": "an error in a change of 1.04 J/m², against a bar of 0.45 and 0.54 for predicting no change"}}, "known_limit": "Against measurements of liquid metals on crystals with a gap, this method's works of separation did worse than predicting no change. They are those of ideal, clean faces, and can be many times the measured ones, above all on diamond, SiC and nitrides. Our DFT code often warns that a k-mesh, which is shifted off Γ, lacks the crystal's symmetry. For 107 bulk crystals with that warning, the HSE06 gaps were within 0.1 eV of VASP's. Its effect on the slabs is untested.", "warnings": ["Nothing tests how far the two crystals would react in time, or whether this interface could be grown. Other faces, endings or oxygen contents can give very different values."], "caution": "Some of these results are doubtful; see the notes after them.", "substrate": {"formula": "InBr", "space_group": "Cmcm", "lattice_lengths_A": [4.499, 12.216, 4.54], "face": "(010)", "cells_in_the_ending": 1, "outer_planes_before_relaxing": "In, Br at 0.6 Å, Br at 3.0 Å", "on_the_relaxed_bare_face": "each element's outermost atom lies at a depth of 0.0 Å for In and 0.6 Å for Br", "hse06_gap_eV": 1.31, "r2scan_rvv10_gap_without_spin_orbit_coupling_eV": 1.1, "spin_orbit_coupling_included": true, "bare_ionisation_energy_eV": 4.47, "bare_electron_affinity_eV": 3.16}, "film": {"formula": "YPt2", "space_group": "Fd-3m", "lattice_lengths_A": [7.633, 7.633, 7.633], "face": "(110)", "cells_in_the_ending": 1, "outer_planes_before_relaxing": "Y₂Pt₂, Pt₂ at 1.3 Å, Y₂Pt₂ at 2.7 Å", "on_the_relaxed_bare_face": "each element's outermost atom lies at a depth of 0.0 Å for Y and 0.2 Å for Pt", "note": "The lattice lengths are the unstrained crystal's, and the bare levels the strained film's.", "bare_work_function_eV": 3.36}, "fit": "3 cells of YPt₂(110) on 6 of InBr(010), with [1-1-2] along [001], in 122.6 Å² and 186 atoms; the film is strained by +2.1% and −2.9% in the plane and +0.8% along its normal", "values": {"electron_barrier_eV": 0.79, "hole_barrier_eV": 0.52, "work_of_separation_J_per_m2": 1.48, "shortest_distance_across_A": 2.68, "interface_dipole_eV": -0.59}, "standard_errors": {"work_of_separation_J_per_m2": 0.05, "electron_barrier_eV": 0.09, "hole_barrier_eV": 0.09, "interface_dipole_eV": 0.64, "shortest_distance_across_A": 0.07}, "definitions": {"electron_barrier_eV": "The substrate's conduction edge less the Fermi level.", "hole_barrier_eV": "The Fermi level less the substrate's valence edge.", "work_of_separation_J_per_m2": "The energy to part the interface into two relaxed slabs, with the film still strained.", "shortest_distance_across_A": "The shortest distance between an atom of the substrate and one of the film.", "interface_dipole_eV": "How far joining raises the film's levels against the substrate's, from where a common vacuum level puts them.", "standard_errors": "Rough allowances for tied endings, a field in a slab, charge in r²SCAN's bands or a semimetal's gap on the k-mesh. They aren't statistical, and leave out the method's own error."}, "search": ["the learned potential PET-MAD, with D3's dispersion, relaxed 30 placings of 3 pairs of endings, and has a work of separation of 1.47 J/m² for this one", "InBr ends, before relaxing and in one cell of its face, in In, Br at 0.6 Å, Br at 3.0 Å", "YPt₂ ends, before relaxing and in one cell of its face, in Y₂Pt₂, Pt₂ at 1.3 Å, Y₂Pt₂ at 2.7 Å"], "other_endings": ["in the same DFT with YPt₂ ending in Pt₂, Y₂Pt₂ at 1.3 Å, Pt₂ at 2.7 Å, which ranks 0.10 J/m² behind: electron barrier 0.61 eV, hole barrier 0.69 eV, dipole +0.69 eV and work of separation 1.38 J/m², with a bare work function of 4.46 eV for YPt₂ and Pt–Br nearest across (its joined cell's furthest atom, of In, moved 2.95 Å; less sure, for a rearranged joined cell)", "in the same DFT with YPt₂ ending in Pt, Y₂Pt₂ at 1.3 Å, Pt₂ at 2.7 Å (the cut goes through a plane of Pt₂, and leaves it partly filled, with Pt), which ranks 0.24 J/m² behind: electron barrier 0.50 eV, hole barrier 0.81 eV, dipole +0.44 eV and work of separation 1.16 J/m², with a bare work function of 4.10 eV for YPt₂ and Pt–In nearest across (its joined cell's furthest atom, of In, moved 2.22 Å; less sure, for a rearranged joined cell and the start of a reaction or of mixing)", "another pair of endings ties with the first, in this ranking or in the potential's alone, so its values could have come first"], "bonding": "shortest distance across 2.68 Å (Pt–In, the film's atom first); contacts within 1.17 times their covalent radii and 0.7 Å of both atoms' shortest: Pt–In 11.4 per nm² at 2.68–2.98 Å, Y–Br 6.5 per nm² at 2.72–2.92 Å, Y–In 1.6 per nm² at 3.35–3.36 Å", "structure": {"cell_A": [[0.0, 9.08, 0.0], [-13.497, 0.0, 0.0], [0.0, 0.0, 50.4]], "symbols": "In Br Br In In Br Br In In Br Br In In Br Br In In Br Br In In Br Br In In Br Br In In Br Br In In Br Br In In Br Br In In Br Br In In Br Br In In Br Br In In Br Br In In Br Br In In Br Br In In Br Br In In Br Br In In Br Br In In Br Br In In Br Br In In Br Br In In Br Br In In Br Br In Pt Pt Y Y Pt Pt Pt Pt Y Y Pt Pt Pt Pt Y Y Pt Pt Pt Pt Y Y Pt Pt Pt Pt Y Y Pt Pt Pt Pt Y Y Pt Pt Pt Pt Y Y Pt Pt Pt Pt Y Y Pt Pt Pt Pt Y Y Pt Pt Pt Pt Y Y Pt Pt Pt Pt Y Y Pt Pt Pt Pt Y Y Pt Pt Pt Pt Y Y Pt Pt Pt Pt Y Y Pt Pt Pt Pt Y Y Pt Pt", "substrate_atoms": 96, "positions_from_the_learned_potential_A": [[-4.5, 3.4, 7.08], [-6.75, 1.14, 7.66], [-9.0, 3.41, 10.07], [-6.75, 1.14, 10.65], [-6.75, 3.4, 13.22], [-9.0, 1.14, 13.81], [-6.75, 3.4, 16.2], [-9.0, 1.14, 16.8], [-4.5, 3.4, 19.33], [-6.75, 1.14, 19.92], [-9.0, 3.4, 22.31], [-6.75, 1.14, 22.91], [-6.94, 3.48, 25.45], [-8.96, 0.88, 25.52], [-8.86, 2.93, 28.39], [-11.33, 6.62, 29.26], [-4.5, 7.94, 7.08], [-6.75, 5.68, 7.66], [-9.0, 7.95, 10.07], [-6.75, 5.68, 10.65], [-6.75, 7.94, 13.22], [-9.0, 5.67, 13.81], [-6.75, 7.94, 16.2], [-9.0, 5.67, 16.8], [-4.5, 7.94, 19.33], [-6.75, 5.67, 19.92], [-9.0, 7.94, 22.31], [-6.75, 5.67, 22.91], [-6.62, 7.99, 25.5], [-8.89, 5.99, 26.16], [-7.61, 8.88, 28.98], [-8.69, 5.53, 29.06], [-13.5, 3.4, 7.08], [-2.25, 1.14, 7.66], [-4.5, 3.41, 10.07], [-2.25, 1.14, 10.65], [-2.25, 3.4, 13.22], [-4.5, 1.14, 13.81], [-2.25, 3.4, 16.2], [-4.5, 1.14, 16.8], [-0.0, 3.4, 19.33], [-2.25, 1.14, 19.92], [-4.5, 3.4, 22.31], [-2.25, 1.14, 22.91], [-2.4, 3.48, 25.41], [-4.79, 1.46, 26.43], [-2.23, 4.59, 28.7], [-4.62, 1.96, 29.2], [-13.5, 7.94, 7.08], [-2.25, 5.68, 7.66], [-4.5, 7.95, 10.07], [-2.25, 5.68, 10.65], [-2.25, 7.94, 13.22], [-4.5, 5.67, 13.81], [-2.25, 7.94, 16.2], [-4.5, 5.67, 16.8], [-0.0, 7.94, 19.33], [-2.25, 5.67, 19.92], [-4.5, 7.94, 22.31], [-2.25, 5.67, 22.91], [-1.92, 7.79, 26.65], [-4.62, 5.45, 25.89], [-4.42, 7.59, 28.79], [-5.89, 4.92, 29.58], [-9.0, 3.4, 7.08], [-11.25, 1.14, 7.66], [-13.5, 3.41, 10.07], [-11.25, 1.14, 10.65], [-11.25, 3.4, 13.22], [-13.5, 1.14, 13.81], [-11.25, 3.4, 16.2], [-13.5, 1.14, 16.8], [-9.0, 3.4, 19.33], [-11.25, 1.14, 19.92], [-13.5, 3.4, 22.31], [-11.25, 1.14, 22.91], [-11.42, 3.27, 25.72], [-0.06, 1.16, 25.84], [-12.5, 3.17, 28.99], [-1.71, 1.23, 29.3], [-9.0, 7.94, 7.08], [-11.25, 5.68, 7.66], [-13.5, 7.95, 10.07], [-11.25, 5.68, 10.65], [-11.25, 7.94, 13.22], [-13.5, 5.67, 13.81], [-11.25, 7.94, 16.2], [-13.5, 5.67, 16.8], [-9.0, 7.94, 19.33], [-11.25, 5.67, 19.92], [-13.5, 7.94, 22.31], [-11.25, 5.67, 22.91], [-11.27, 8.02, 25.35], [-13.48, 5.56, 25.87], [-11.13, 0.12, 28.46], [-0.72, 7.18, 29.55], [-0.86, 2.53, 43.32], [-1.27, 6.48, 43.32], [-3.8, 7.65, 42.38], [-2.83, 4.38, 42.38], [-1.06, 9.04, 42.16], [-3.31, 1.48, 41.99], [-1.08, 6.83, 40.73], [-1.03, 2.17, 40.73], [-12.88, 9.07, 39.43], [-2.73, 9.02, 39.44], [-5.57, 7.53, 39.47], [-3.31, 6.03, 39.4], [-1.05, 2.23, 38.09], [-1.05, 6.77, 38.09], [-3.89, 7.54, 36.73], [-2.72, 4.49, 36.73], [-1.06, 9.04, 36.73], [-3.3, 1.48, 36.73], [-1.0, 6.81, 35.31], [-1.05, 2.23, 35.37], [-12.82, 0.07, 34.08], [-2.67, 9.05, 34.17], [-5.62, 7.52, 34.06], [-3.32, 6.07, 34.12], [-0.87, 2.38, 32.5], [-1.27, 6.56, 32.41], [-3.83, 7.69, 31.43], [-2.78, 4.35, 31.38], [-1.02, 9.05, 31.58], [-3.31, 1.48, 31.73], [-5.36, 5.56, 43.32], [-5.77, 0.43, 43.32], [-8.29, 1.6, 42.38], [-7.33, 7.41, 42.38], [-5.56, 2.99, 42.16], [-7.81, 4.51, 41.99], [-5.58, 0.78, 40.73], [-5.52, 5.2, 40.73], [-3.88, 3.02, 39.43], [-7.23, 2.96, 39.44], [-10.07, 1.47, 39.47], [-7.81, 9.06, 39.4], [-5.55, 5.26, 38.09], [-5.55, 0.72, 38.09], [-8.39, 1.49, 36.73], [-7.22, 7.51, 36.73], [-5.56, 2.99, 36.73], [-7.8, 4.5, 36.73], [-5.55, 0.71, 35.37], [-5.6, 5.22, 35.32], [-3.95, 3.02, 34.15], [-7.29, 2.89, 34.04], [-10.12, 1.47, 34.11], [-7.84, 9.06, 34.09], [-5.35, 5.45, 32.43], [-5.73, 0.6, 32.54], [-8.26, 1.76, 30.94], [-7.37, 7.52, 31.39], [-5.59, 2.97, 31.49], [-7.82, 4.54, 31.77], [-9.86, 8.59, 43.32], [-10.27, 3.46, 43.32], [-12.79, 4.63, 42.38], [-11.83, 1.36, 42.38], [-10.06, 6.02, 42.16], [-12.31, 7.54, 41.99], [-10.08, 3.8, 40.73], [-10.02, 8.22, 40.73], [-8.38, 6.04, 39.43], [-11.73, 5.99, 39.44], [-1.07, 4.5, 39.47], [-12.31, 3.01, 39.4], [-10.05, 8.29, 38.09], [-10.05, 3.74, 38.09], [-12.89, 4.52, 36.73], [-11.72, 1.46, 36.73], [-10.05, 6.01, 36.73], [-12.3, 7.53, 36.73], [-10.03, 3.77, 35.35], [-10.07, 8.26, 35.36], [-8.37, 6.04, 34.16], [-11.69, 6.01, 34.16], [-1.13, 4.5, 34.06], [-12.3, 3.07, 34.08], [-9.91, 8.54, 32.43], [-10.19, 3.47, 32.42], [-12.75, 4.52, 31.41], [-11.82, 1.22, 31.01], [-10.03, 6.01, 31.66], [-12.3, 7.49, 31.77]], "relaxed_positions_A": [[-4.5, 3.4, 7.08], [-6.75, 1.14, 7.66], [-9.0, 3.41, 10.07], [-6.75, 1.14, 10.65], [-6.75, 3.4, 13.22], [-9.0, 1.14, 13.81], [-6.75, 3.4, 16.2], [-9.0, 1.14, 16.8], [-4.5, 3.4, 19.33], [-6.75, 1.14, 19.92], [-9.0, 3.4, 22.31], [-6.75, 1.14, 22.91], [-6.91, 3.46, 25.42], [-8.96, 0.88, 25.54], [-8.86, 2.94, 28.39], [-11.37, 6.59, 29.2], [-4.5, 7.94, 7.08], [-6.75, 5.68, 7.66], [-9.0, 7.95, 10.07], [-6.75, 5.68, 10.65], [-6.75, 7.94, 13.22], [-9.0, 5.67, 13.81], [-6.75, 7.94, 16.2], [-9.0, 5.67, 16.8], [-4.5, 7.94, 19.33], [-6.75, 5.67, 19.92], [-9.0, 7.94, 22.31], [-6.75, 5.67, 22.91], [-6.58, 7.97, 25.44], [-8.88, 5.99, 26.15], [-7.62, 8.89, 28.97], [-8.69, 5.55, 29.05], [-13.5, 3.4, 7.08], [-2.25, 1.14, 7.66], [-4.5, 3.41, 10.07], [-2.25, 1.14, 10.65], [-2.25, 3.4, 13.22], [-4.5, 1.14, 13.81], [-2.25, 3.4, 16.2], [-4.5, 1.14, 16.8], [0.0, 3.4, 19.33], [-2.25, 1.14, 19.92], [-4.5, 3.4, 22.31], [-2.25, 1.14, 22.91], [-2.34, 3.52, 25.4], [-4.77, 1.43, 26.39], [-2.18, 4.66, 28.72], [-4.61, 2.12, 29.13], [-13.5, 7.94, 7.08], [-2.25, 5.68, 7.66], [-4.5, 7.95, 10.07], [-2.25, 5.68, 10.65], [-2.25, 7.94, 13.22], [-4.5, 5.67, 13.81], [-2.25, 7.94, 16.2], [-4.5, 5.67, 16.8], [0.0, 7.94, 19.33], [-2.25, 5.67, 19.92], [-4.5, 7.94, 22.31], [-2.25, 5.67, 22.91], [-1.9, 7.84, 26.6], [-4.61, 5.44, 25.87], [-4.46, 7.53, 28.8], [-5.88, 4.96, 29.65], [-9.0, 3.4, 7.08], [-11.25, 1.14, 7.66], [-13.5, 3.41, 10.07], [-11.25, 1.14, 10.65], [-11.25, 3.4, 13.22], [-13.5, 1.14, 13.81], [-11.25, 3.4, 16.2], [-13.5, 1.14, 16.8], [-9.0, 3.4, 19.33], [-11.25, 1.14, 19.92], [-13.5, 3.4, 22.31], [-11.25, 1.14, 22.91], [-11.35, 3.26, 25.7], [-0.04, 1.17, 25.86], [-12.5, 3.16, 28.97], [-1.74, 1.17, 29.29], [-9.0, 7.94, 7.08], [-11.25, 5.68, 7.66], [-13.5, 7.95, 10.07], [-11.25, 5.68, 10.65], [-11.25, 7.94, 13.22], [-13.5, 5.67, 13.81], [-11.25, 7.94, 16.2], [-13.5, 5.67, 16.8], [-9.0, 7.94, 19.33], [-11.25, 5.67, 19.92], [-13.5, 7.94, 22.31], [-11.25, 5.67, 22.91], [-11.22, 8.02, 25.34], [-13.43, 5.56, 25.9], [-11.14, 0.11, 28.48], [-0.73, 7.16, 29.62], [-0.86, 2.52, 43.32], [-1.27, 6.47, 43.33], [-3.8, 7.65, 42.38], [-2.83, 4.38, 42.38], [-1.07, 9.03, 42.16], [-3.31, 1.48, 41.99], [-1.08, 6.82, 40.74], [-1.03, 2.16, 40.73], [-12.88, 9.06, 39.44], [-2.74, 9.01, 39.44], [-5.58, 7.52, 39.48], [-3.31, 6.02, 39.4], [-1.06, 2.22, 38.09], [-1.05, 6.76, 38.09], [-3.89, 7.53, 36.73], [-2.72, 4.48, 36.73], [-1.06, 9.03, 36.73], [-3.31, 1.47, 36.73], [-1.0, 6.79, 35.32], [-1.04, 2.22, 35.37], [-12.85, 0.03, 34.07], [-2.67, 9.06, 34.14], [-5.62, 7.51, 34.05], [-3.33, 6.05, 34.13], [-0.89, 2.36, 32.52], [-1.27, 6.58, 32.45], [-3.87, 7.68, 31.45], [-2.75, 4.38, 31.41], [-1.02, 9.04, 31.57], [-3.31, 1.49, 31.68], [-5.36, 5.55, 43.32], [-5.77, 0.42, 43.33], [-8.3, 1.59, 42.38], [-7.33, 7.4, 42.38], [-5.57, 2.98, 42.16], [-7.81, 4.5, 41.99], [-5.58, 0.77, 40.74], [-5.53, 5.19, 40.73], [-3.88, 3.01, 39.44], [-7.23, 2.96, 39.44], [-10.07, 1.47, 39.48], [-7.81, 9.05, 39.4], [-5.56, 5.25, 38.09], [-5.55, 0.71, 38.09], [-8.39, 1.48, 36.73], [-7.22, 7.5, 36.73], [-5.56, 2.98, 36.73], [-7.8, 4.49, 36.73], [-5.56, 0.69, 35.38], [-5.61, 5.21, 35.32], [-3.98, 3.0, 34.13], [-7.29, 2.9, 34.02], [-10.12, 1.46, 34.11], [-7.85, 9.05, 34.08], [-5.36, 5.43, 32.44], [-5.71, 0.62, 32.57], [-8.29, 1.75, 30.94], [-7.37, 7.56, 31.4], [-5.6, 2.96, 31.49], [-7.83, 4.55, 31.72], [-9.86, 8.58, 43.32], [-10.27, 3.45, 43.33], [-12.8, 4.62, 42.38], [-11.83, 1.35, 42.38], [-10.06, 6.01, 42.16], [-12.31, 7.53, 41.99], [-10.08, 3.79, 40.74], [-10.02, 8.21, 40.73], [-8.38, 6.03, 39.44], [-11.73, 5.98, 39.44], [-1.08, 4.49, 39.48], [-12.31, 3.0, 39.4], [-10.05, 8.28, 38.09], [-10.05, 3.73, 38.09], [-12.89, 4.51, 36.73], [-11.72, 1.45, 36.73], [-10.06, 6.01, 36.73], [-12.3, 7.52, 36.73], [-10.02, 3.77, 35.34], [-10.07, 8.24, 35.35], [-8.39, 6.01, 34.14], [-11.7, 6.02, 34.13], [-1.12, 4.49, 34.06], [-12.3, 3.06, 34.07], [-9.94, 8.5, 32.47], [-10.18, 3.49, 32.44], [-12.76, 4.48, 31.41], [-11.79, 1.22, 31.05], [-10.04, 6.0, 31.59], [-12.29, 7.46, 31.73]], "largest_force_eV_per_A": 0.049}, "notes_on_the_results": {"warnings": ["The joined cell has rearranged, moving an atom of In in InBr by 4.3 Å, and another search could end elsewhere.", "The crystals have begun to react or mix, and the values include that. These atoms have lost at least half of their shortest bonds to their own crystal, and are bonded to the other: 1 In of InBr (from Br to Pt)."]}, "run_times": ["structure search with the learned potential PET-MAD and D3 (186 atoms): 629 s on 16 vCPUs (AMD EPYC).", "r²SCAN+rVV10 potentials and edges of a bulk crystal in our DFT code (4 atoms): 7 s on 16 vCPUs (AMD EPYC).", "HSE06 band edges of a bulk crystal in our DFT code (4 atoms): 8 s on 16 vCPUs (AMD EPYC).", "r²SCAN+rVV10 relaxation of a slab in our DFT code, 7 runs (90 to 186 atoms): 120 to 1,573 s each on 16 vCPUs (AMD EPYC, Intel Xeon).", "r²SCAN+rVV10 single point of a slab in our DFT code, 3 runs (186 atoms): 375 to 485 s each on 60 vCPUs (AMD EPYC, Intel Xeon).", "r²SCAN+rVV10 single point of a slab in our DFT code, 4 runs (90 to 96 atoms): 139 to 336 s each on 16 vCPUs (Intel Xeon)."]}